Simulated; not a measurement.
{"property": "nucleation of a metal on a surface: a small cluster, flat against heaped", "metal": "W", "atoms": 4, "substrate": "Pt(111)", "series": ["W clusters on Pt(111), by the number of atoms", "Clusters of 4 atoms on Pt(111), by the metal", "Clusters of 4 W atoms, by the substrate"], "slab": "The slab was cut from the bulk crystal, and its lowest 32 atoms are held. Its cell has 64 atoms.", "method": "Plane-wave PAW DFT, with a dipole correction, a 3×3 k-mesh and 0.15 eV of Gaussian smearing, from which the energies are extrapolated to none. r²SCAN+rVV10 (cutoff 570 eV) chose the structures. RPBE (420 eV) and PBEsol (420 eV) relaxed those again wherever they give a value, with no wider search. Each of these has its own lattice constant. In the DFT code each final energy had a search for lower electronic states with collinear spins, which doesn't try every magnetic order. There is no spin–orbit, zero-point or thermal term, and no vibrations were calculated. The free atom is in each method's lowest state, which needn't be the real atom's.", "search": "The learned potentials PET-MAD-S v1.6.0 and PET-OMat-S v1.0.0 (with D3) relaxed 200 random, grown and altered starts, and any that split or came within 4.3 Å of its periodic image was dropped. r²SCAN+rVV10 at 450 eV on a 2×2 k-mesh shifted off Γ began to relax 9 of their low structures, and went on with 4, of which 3 had the full settings. A potential also chose some of the relaxations' steps, but every structure here ends on DFT's own forces (at most 0.06 eV/Å, or 0.08 in the other relaxed methods).", "definitions": "A cluster is heaped if an atom sits on top of others, or stands over 1.2 Å above one and clearly further from the slab, so an upright one counts. Any other is called flat, and can be tilted, puckered or even three-dimensional. Either may be a saddle. One under which a bond of the slab has parted counts apart, as reacted. Reactions, alloying and defects weren't searched for. But for their difference, the energies are of the lower of flat and heaped, and a positive binding is a gain.", "known_errors": "This method missed our own marks against measurements. In r²SCAN+rVV10, dimers' binding on metals had a median error of 47% (0.09 eV; always guessing the measured median gives 34%), too strong in 6 of 14, with the right sign in 10 of 11 changes over 0.1 eV. Lone atoms' binding, nearly all on metals, had a median error of 26% (0.53 eV; always guessing the measured median gives 15%), too strong in 21 of 26, with the right sign in 48 of 62 changes over 0.1 eV. Whether the flat cluster of six is the lower gave the observed wetting in 50 of 59 pairs, and wrongly said 'wets' in 9 and 'does not wet' in 0, while guessing that metals alone are wetted gets 50. No nitride, silica or passivated face was among these. A search of twice the effort from another seed, on 25 random pairs of this sort, ended over 0.1 eV lower for 8 of 129 structures and as much higher for 1 (by at most 1.2 eV, or 11% of that one's binding against free atoms). It found 6 forms that the first hadn't, and missed 3. With a denser mesh (and a metal one layer thicker) or a wider sheet, the binding per atom of 12 clusters of four against free atoms moved by at most 0.09 eV (2%). Heaped less flat moved by at most 0.11 eV (10% of its mean size), but for one case whose new search missed the lowest heap, by 2.0 eV.", "doubts": ["Some of these results are doubtful; see the notes after them."], "energies_eV": {"heaped less flat, for the whole cluster (positive if flat is lower)": {"r²SCAN+rVV10": 1.12, "RPBE": 0.63, "PBEsol": 1.07}, "binding per atom, against lone adatoms": {"r²SCAN+rVV10": 0.41, "RPBE": 0.31, "PBEsol": 0.52}, "binding of the last atom, against a lone adatom": {"r²SCAN+rVV10": 0.69, "RPBE": 0.54, "PBEsol": 0.86}, "energy per atom over the bulk metal": {"r²SCAN+rVV10": 1.57, "RPBE": 1.45, "PBEsol": 1.56}, "binding per atom, against free atoms": {"r²SCAN+rVV10": 6.78, "RPBE": 6.2, "PBEsol": 7.58}, "binding against two clusters, of 2 and 2 atoms": {"r²SCAN+rVV10": 2.13, "RPBE": 1.89, "PBEsol": 2.27}}, "agreement_on_the_sign": {"heaped less flat, for the whole cluster (positive if flat is lower)": "all 3 methods agree", "binding per atom, against lone adatoms": "all 3 methods agree"}, "structures_in_r²SCAN+rVV10": {"surface_cell_ang": [[11.1, 0.0], [5.55, 9.62]], "flat": {"shape": "planar", "raised_atoms": 0, "distances_between_neighbours_ang": [2.43, 2.43, 2.5, 2.5, 2.73], "each_atom's_nearest_in_the_slab_ang": ["Pt 2.56, Pt 2.64, Pt 2.70", "Pt 2.51, Pt 2.51, Pt 2.73", "Pt 2.56, Pt 2.65, Pt 2.70", "Pt 2.58, Pt 2.61, Pt 2.62"], "heights_over_the_clean_slab's_highest_atom_but_H_ang": [2.02, 2.0, 2.02, 2.05], "largest_move_of_a_slab_atom_but_H_ang": 0.19, "bader_charge_e": 2.31, "atoms'_Hirshfeld_moments_muB": [0.1, 0.0, 0.1, 0.4], "moment_of_the_cell_muB": 2.3, "work_function_eV": 4.34, "binding_within_the_cluster_lifted_off_and_frozen_eV": 12.26, "binding_of_that_frozen_cluster_to_the_slab_eV": 14.86, "distance_to_its_periodic_image_ang": 7.8, "atoms_from_its_middle_ang": ["W -1.36 0.02 0.00", "W 0.00 -2.07 -0.02", "W 1.36 0.02 0.00", "W 0.00 2.03 0.03"], "nearest_slab_atoms_ang": ["Pt 1.52 -1.78 -2.00", "Pt -1.53 -1.78 -2.00", "Pt 2.89 0.74 -1.93", "Pt -2.89 0.73 -1.93", "Pt 0.00 0.68 -2.17", "Pt 1.43 3.12 -1.87", "Pt -1.43 3.12 -1.87", "Pt -0.01 -4.11 -1.84"]}, "heaped": {"shape": "three-dimensional", "raised_atoms": 1, "distances_between_neighbours_ang": [2.49, 2.49, 2.49, 2.56, 2.57, 2.57], "each_atom's_nearest_in_the_slab_ang": ["Pt 2.56, Pt 2.56, Pt 2.56", "Pt 2.56, Pt 2.56, Pt 2.56", "Pt 4.34", "Pt 2.56, Pt 2.56, Pt 2.56"], "heights_over_the_clean_slab's_highest_atom_but_H_ang": [1.92, 1.93, 3.92, 1.93], "largest_move_of_a_slab_atom_but_H_ang": 0.21, "bader_charge_e": 2.16, "atoms'_Hirshfeld_moments_muB": [0.0, 0.0, 0.0, 0.0], "moment_of_the_cell_muB": 0.0, "work_function_eV": 3.94, "binding_within_the_cluster_lifted_off_and_frozen_eV": 12.35, "binding_of_that_frozen_cluster_to_the_slab_eV": 13.64, "distance_to_its_periodic_image_ang": 8.5, "atoms_from_its_middle_ang": ["W 1.28 0.74 -0.50", "W 0.00 -1.48 -0.50", "W 0.00 0.00 1.50", "W -1.28 0.74 -0.50"], "nearest_slab_atoms_ang": ["Pt 1.55 -0.90 -2.45", "Pt 0.00 1.80 -2.45", "Pt -1.56 -0.90 -2.45", "Pt 2.86 1.65 -2.31", "Pt -2.86 1.65 -2.30", "Pt -0.01 -3.30 -2.30"]}}, "lone_adatom": {"binding_against_the_free_atom_eV": {"r²SCAN+rVV10": 6.37, "RPBE": 5.89, "PBEsol": 7.06}, "in_r²SCAN+rVV10": {"each_atom's_nearest_in_the_slab_ang": ["Pt 2.32, Pt 2.32, Pt 2.32"], "heights_over_the_clean_slab's_highest_atom_but_H_ang": [1.55], "largest_move_of_a_slab_atom_but_H_ang": 0.29, "bader_charge_e": 1.11, "atoms'_Hirshfeld_moments_muB": [0.0], "moment_of_the_cell_muB": 0.0, "work_function_eV": 4.9}}, "free_atom's_unpaired_electrons": {"r²SCAN+rVV10": 6.0, "RPBE": 6.0, "PBEsol": 6.0}, "bulk_metal_cohesive_energy_eV": {"r²SCAN+rVV10": 8.35, "RPBE": 7.65, "PBEsol": 9.14}, "clean_slab_in_r²SCAN+rVV10": {"work_function_eV": 5.83}, "other_runs": "Those of the lone adatom, the clean slab and the other references are in this pair's record of two atoms, and each smaller cluster's in its own.", "notes_on_the_results": {"doubts": ["The program questioned the state or energy of the lone adatom in r²SCAN+rVV10 (unconfirmed_nonmagnetic_state), the flat cluster of 3 in r²SCAN+rVV10 (unconfirmed_nonmagnetic_state), the flat cluster in r²SCAN+rVV10 (unconfirmed_state), the heaped cluster in r²SCAN+rVV10 (unconfirmed_nonmagnetic_state) and the clean slab in r²SCAN+rVV10 (unconfirmed_nonmagnetic_state)."]}, "run_times": ["search for a cluster's structures on the learned potential PET-MAD-S v1.6.0 (68 atoms): 290 s on 8 vCPUs (AMD EPYC).", "search for a cluster's structures on the learned potential PET-OMat-S v1.0.0 (68 atoms): 210 s on 8 vCPUs (Intel Xeon).", "r²SCAN+rVV10 points of a first look at a cluster (first steps chosen on PET-MAD-S v1.6.0, corrected to them), in the DFT code, 6 runs (68 atoms): 308 to 1,374 s each on 8 vCPUs (AMD EPYC, Intel Xeon).", "r²SCAN+rVV10 points of a first look at a cluster (first steps chosen on PET-OMat-S v1.0.0, corrected to them), in the DFT code, 3 runs (68 atoms): 243 to 1,199 s each on 8 vCPUs (AMD EPYC, Intel Xeon).", "r²SCAN+rVV10 points that relax a cluster (first steps chosen on PET-MAD-S v1.6.0, corrected to them), in the DFT code (68 atoms): 178 s on 8 vCPUs (AMD EPYC).", "r²SCAN+rVV10 points that relax a cluster, with the search for lower states (first steps chosen on PET-MAD-S v1.6.0, corrected to them), in the DFT code, 3 runs (68 atoms): 2,164 to 4,084 s each on 16 vCPUs (Intel Xeon).", "RPBE points that relax a cluster, with the search for lower states (first steps chosen on PET-MAD-S v1.6.0, corrected to them), in the DFT code, 2 runs (68 atoms): 421 to 537 s each on 16 vCPUs (AMD EPYC, Intel Xeon).", "PBEsol points that relax a cluster, with the search for lower states (first steps chosen on PET-MAD-S v1.6.0, corrected to them), in the DFT code, 2 runs (68 atoms): 473 to 703 s each on 16 vCPUs (Intel Xeon).", "r²SCAN+rVV10 single points of a cluster lifted off its slab, with the search for lower states, in the DFT code, 2 runs (4 atoms): 619 to 679 s each on 8 vCPUs (AMD EPYC 9755)."]}